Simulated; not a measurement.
{"material": "Amm2 BaTiO₃(010) on R-3m RbHoS₂(10-14)", "family": "junctions of semiconductors and insulators", "design": {"substrate": "RbHoS2", "film": "BaTiO3 Amm2", "fit": 1}, "method": "One abrupt interface between two stoichiometric slabs in vacuum, at 0 K, with the film strained to the substrate. Indices are on the axes of each space group's standard setting. Each crystal was relaxed beforehand in r²SCAN+rVV10 in VASP. The learned potential PET-MAD ranked its faces and endings, and with D3 chose the arrangement, and but for magnetic metals and some other magnets set the film's thinning and inner displacements and each slab's far face, which DFT holds as they are. r²SCAN+rVV10 in our DFT code (PAW, 480 eV, dipole correction) relaxed up to 6 Å on each side of the interface, and the same atoms of each slab alone, for up to three pairs of endings. The values are those of the pair with the highest work of separation less the cost of its two cuts, which is the potential's less what the bare slabs gain in DFT. Band edges are those of the unstrained bulk crystals in HSE06, plus any spin–orbit shift from r²SCAN in VASP, lined up by the atoms' potentials in each slab's middle, and followed to the interface along any field there.", "check_against_measurements": {"summary": "The valence offsets were compared with published measurements on 103 pairs, whatever face was measured, and the conduction offsets on 40, many of them derived from measured gaps. They were 0.91 and 0.93 eV off (root mean square). Half of the valence offsets were within 0.38 eV, but 19 missed by over 1 eV, and the worst by 3.9 eV. Sorted afterwards, those with a face that is said to be made neutral by a partly filled plane, or with a warning of a field, did no better than predicting no change, and those with a gap of over 6 eV were about 1.2 eV off. The work and the dipole are unchecked. About a fifth of the library was added after this comparison: most of its magnets, ordered alloys and semimetals, every crystal of over 24 atoms, and those with Pr, Nd or a noble gas.", "properties": {"valence offset": {"bar": "missed, with a mean error in a change of 0.92 eV, against a bar of 0.35 and 1.76 for predicting no change", "least_change_taken_as_resolved": "0.95 eV"}, "conduction offset": {"bar": "missed, with a mean error in a change of 0.70 eV, against a bar of 0.35 and 1.42 for predicting no change", "least_change_taken_as_resolved": "0.95 eV"}}}, "known_limit": "Where our DFT code holds a lanthanide's 4f shell in the core, it uses pslibrary's PAW files with an added f projector. That projector was set by agreement with VASP, so a repeat in VASP isn't wholly independent.", "warnings": ["The 4f electrons of Ho are held in the core, as for a trivalent atom, by pslibrary's PAW files with an added f projector that was set by agreement with VASP.", "Nothing tests how far the two crystals would react in time, or whether this interface could be grown. Other faces, endings or oxygen contents can give very different values."], "caution": "Some of these results are doubtful; see the notes after them.", "substrate": {"formula": "RbHoS2", "space_group": "R-3m", "lattice_lengths_A": [4.022, 4.022, 22.815], "face": "(10-14)", "cells_in_the_ending": 1, "outer_planes_before_relaxing": "RbHoS, S at 0.5 Å, RbHoS at 3.1 Å", "on_the_relaxed_bare_face": "each element's outermost atom lies at a depth of 0.0 Å for Rb, 0.1 Å for S and 0.5 Å for Ho", "hse06_gap_eV": 3.16, "r2scan_rvv10_gap_without_spin_orbit_coupling_eV": 2.62, "spin_orbit_coupling_included": true, "bare_ionisation_energy_eV": 5.15, "bare_electron_affinity_eV": 2.0}, "film": {"formula": "BaTiO3", "space_group": "Amm2", "lattice_lengths_A": [3.972, 5.668, 5.683], "face": "(010)", "cells_in_the_ending": 1, "outer_planes_before_relaxing": "O, BaTiO at 1.4 Å, O₂ at 2.8 Å (the cut goes through a plane of O₂, and leaves it partly filled, with O)", "on_the_relaxed_bare_face": "each element's outermost atom lies at a depth of 0.0 Å for O, 1.1 Å for Ba and 1.2 Å for Ti", "note": "The lattice lengths are the unstrained crystal's, and the bare levels the strained film's.", "hse06_gap_eV": 3.52, "r2scan_rvv10_gap_without_spin_orbit_coupling_eV": 2.44, "spin_orbit_coupling_included": true, "bare_ionisation_energy_eV": 6.82, "bare_electron_affinity_eV": 3.31}, "fit": "3 cells of BaTiO₃(010) on 2 of RbHoS₂(10-14), with [100] along [1-210], in 71.7 Å² and 161 atoms; the film is strained by +4.5% and +1.3% in the plane and −0.1% along its normal", "values": {"valence_offset_eV": -2.14, "conduction_offset_eV": -1.78, "work_of_separation_J_per_m2": 0.91, "shortest_distance_across_A": 2.18, "interface_dipole_eV": -0.47, "alignment": "staggered (type II), with the lower conduction edge in BaTiO₃ and the higher valence edge in RbHoS₂"}, "standard_errors": {}, "definitions": {"valence_offset_eV": "The film's valence edge less the substrate's.", "conduction_offset_eV": "The film's conduction edge less the substrate's.", "work_of_separation_J_per_m2": "The energy to part the interface into two relaxed slabs, with the film still strained.", "shortest_distance_across_A": "The shortest distance between an atom of the substrate and one of the film.", "interface_dipole_eV": "How far joining raises the film's levels against the substrate's, from where a common vacuum level puts them."}, "search": ["the learned potential PET-MAD, with D3's dispersion, relaxed 32 placings, and has a work of separation of 0.95 J/m² for this one", "RbHoS₂ ends, before relaxing and in one cell of its face, in RbHoS, S at 0.5 Å, RbHoS at 3.1 Å", "BaTiO₃ ends, before relaxing and in one cell of its face, in O, BaTiO at 1.4 Å, O₂ at 2.8 Å (the cut goes through a plane of O₂, and leaves it partly filled, with O)", "the potential has no spin, and was given Y in place of Ho"], "other_endings": [], "bonding": "shortest distance across 2.18 Å (O–Ho, the film's atom first); contacts within 1.17 times their covalent radii and 0.7 Å of both atoms' shortest: O–Ho 2.8 per nm² at 2.18–2.28 Å, O–Rb 1.4 per nm² at 2.64 Å, Ba–S 4.2 per nm² at 3.09–3.39 Å", "structure": {"cell_A": [[4.022, 0.0, 0.0], [0.0, 17.822, 0.0], [0.0, 0.0, 53.76]], "symbols": "S Rb Ho S S Rb Ho S S Rb Ho S S Rb Ho S S Rb Ho S S Rb Ho S S Rb Ho S S Rb Ho S S Rb Ho S S Rb Ho S S Rb Ho S S Rb Ho S S Rb Ho S S Rb Ho S O Ba Ti O O O Ba Ti O O O Ba Ti O O O Ba Ti O O O Ba Ti O O O Ba Ti O O O Ba Ti O O O Ba Ti O O O Ba Ti O O O Ba Ti O O O Ba Ti O O O Ba Ti O O O Ba Ti O O O Ba Ti O O O Ba Ti O O O Ba Ti O O O Ba Ti O O O Ba Ti O O O Ba Ti O O O Ba Ti O O O Ba Ti O O", "substrate_atoms": 56, "positions_from_the_learned_potential_A": [[2.01, 0.57, 7.02], [0.01, 6.81, 6.97], [4.02, 2.3, 7.45], [2.01, 4.21, 7.44], [0.0, 2.39, 10.1], [2.01, 8.68, 10.2], [2.01, 4.3, 10.2], [4.02, 6.14, 10.42], [2.01, 4.25, 12.99], [4.02, 1.65, 13.22], [4.02, 6.1, 13.22], [2.01, 7.96, 13.44], [4.02, 6.06, 15.96], [2.01, 3.46, 16.19], [2.01, 7.92, 16.19], [4.02, 0.86, 16.42], [2.01, 7.88, 18.93], [4.02, 5.28, 19.16], [4.02, 0.82, 19.16], [2.01, 2.68, 19.39], [0.0, 0.79, 21.92], [2.02, 7.1, 22.2], [2.02, 2.68, 22.19], [0.01, 4.55, 22.38], [2.02, 2.67, 24.92], [4.02, 17.72, 25.05], [0.02, 4.59, 25.24], [2.02, 6.49, 25.57], [2.01, 9.48, 7.02], [0.01, 15.73, 6.97], [4.02, 11.21, 7.45], [2.01, 13.12, 7.44], [0.0, 11.3, 10.1], [2.01, 17.59, 10.2], [2.01, 13.21, 10.2], [4.02, 15.05, 10.42], [2.01, 13.16, 12.99], [4.02, 10.56, 13.22], [4.02, 15.01, 13.22], [2.01, 16.87, 13.44], [4.02, 14.98, 15.96], [2.01, 12.37, 16.19], [2.01, 16.83, 16.19], [4.02, 9.77, 16.42], [2.01, 16.79, 18.93], [4.02, 14.19, 19.16], [4.02, 9.74, 19.16], [2.01, 11.59, 19.39], [0.0, 9.67, 21.89], [2.02, 15.98, 22.25], [2.01, 11.56, 22.15], [4.02, 13.41, 22.39], [2.01, 11.37, 24.84], [0.01, 8.95, 25.0], [4.02, 13.19, 25.22], [2.01, 15.04, 25.55], [4.02, 6.84, 46.79], [2.02, 8.27, 45.71], [4.01, 5.57, 45.62], [2.01, 5.12, 45.68], [4.0, 6.63, 44.17], [4.01, 3.57, 44.3], [2.02, 5.26, 42.82], [0.06, 2.41, 42.87], [1.96, 8.14, 42.86], [4.01, 3.62, 41.46], [4.02, 6.59, 41.4], [2.0, 8.26, 40.02], [4.02, 5.4, 40.02], [2.0, 5.17, 40.02], [4.01, 6.6, 38.63], [4.02, 3.62, 38.57], [2.0, 5.29, 37.19], [4.02, 2.43, 37.19], [2.0, 8.14, 37.19], [4.01, 3.62, 35.8], [4.02, 6.59, 35.74], [2.0, 8.26, 34.36], [4.02, 5.4, 34.36], [2.0, 5.17, 34.36], [4.02, 6.6, 32.95], [0.01, 3.63, 32.89], [1.97, 5.25, 31.61], [3.89, 2.32, 31.56], [2.05, 8.11, 31.44], [0.02, 3.63, 30.15], [0.03, 6.73, 29.88], [2.0, 8.01, 28.71], [3.9, 5.0, 28.92], [2.07, 5.17, 28.92], [0.04, 4.1, 27.36], [4.02, 0.9, 46.79], [2.02, 2.32, 45.71], [4.01, 17.45, 45.62], [2.01, 17.0, 45.68], [4.0, 0.69, 44.17], [4.01, 15.45, 44.3], [2.02, 17.15, 42.82], [0.06, 14.29, 42.87], [1.96, 2.2, 42.86], [4.01, 15.51, 41.46], [4.02, 0.65, 41.4], [2.0, 2.32, 40.02], [4.02, 17.28, 40.02], [2.0, 17.05, 40.02], [4.01, 0.65, 38.63], [4.02, 15.5, 38.57], [2.0, 17.17, 37.19], [4.02, 14.31, 37.19], [2.0, 2.2, 37.19], [4.01, 15.51, 35.8], [4.02, 0.65, 35.74], [2.0, 2.32, 34.36], [4.02, 17.28, 34.36], [2.0, 17.05, 34.36], [0.01, 0.7, 33.0], [4.01, 15.53, 32.85], [2.03, 17.14, 31.58], [0.08, 14.29, 31.49], [2.09, 2.2, 31.56], [4.01, 15.44, 30.06], [0.03, 0.7, 30.28], [2.0, 2.33, 28.12], [0.07, 17.38, 28.89], [1.98, 17.0, 28.85], [4.01, 0.68, 27.57], [4.02, 12.78, 46.79], [2.02, 14.21, 45.71], [4.01, 11.51, 45.62], [2.01, 11.06, 45.68], [4.0, 12.57, 44.17], [4.01, 9.51, 44.3], [2.02, 11.2, 42.82], [0.06, 8.35, 42.87], [1.96, 14.08, 42.86], [4.01, 9.57, 41.46], [4.02, 12.53, 41.4], [2.0, 14.2, 40.02], [4.02, 11.34, 40.02], [2.0, 11.11, 40.02], [4.01, 12.54, 38.63], [4.02, 9.56, 38.57], [2.0, 11.23, 37.19], [4.02, 8.37, 37.19], [2.0, 14.08, 37.19], [4.01, 9.57, 35.8], [4.02, 12.53, 35.74], [2.0, 14.2, 34.36], [4.02, 11.34, 34.36], [2.0, 11.11, 34.36], [4.01, 12.54, 32.98], [0.0, 9.56, 32.79], [2.01, 11.2, 31.54], [3.95, 8.34, 31.41], [1.95, 14.06, 31.5], [3.99, 9.52, 29.97], [4.0, 12.55, 30.13], [2.04, 14.22, 28.58], [0.07, 11.41, 28.75], [1.92, 11.01, 28.69], [4.0, 12.62, 27.42]], "relaxed_positions_A": [[2.01, 0.57, 7.02], [0.01, 6.81, 6.97], [4.02, 2.3, 7.45], [2.01, 4.21, 7.44], [0.0, 2.39, 10.1], [2.01, 8.68, 10.2], [2.01, 4.3, 10.2], [4.02, 6.14, 10.42], [2.01, 4.25, 12.99], [4.02, 1.65, 13.22], [4.02, 6.1, 13.22], [2.01, 7.96, 13.44], [4.02, 6.06, 15.96], [2.01, 3.46, 16.19], [2.01, 7.92, 16.19], [4.02, 0.86, 16.42], [2.01, 7.88, 18.93], [4.02, 5.28, 19.16], [4.02, 0.82, 19.16], [2.01, 2.68, 19.39], [0.0, 0.81, 21.91], [2.02, 7.1, 22.16], [2.02, 2.68, 22.15], [0.01, 4.54, 22.38], [2.02, 2.68, 24.9], [4.02, 17.71, 24.99], [0.02, 4.57, 25.18], [2.03, 6.45, 25.61], [2.01, 9.48, 7.02], [0.01, 15.73, 6.97], [4.02, 11.21, 7.45], [2.01, 13.12, 7.44], [0.0, 11.3, 10.1], [2.01, 17.59, 10.2], [2.01, 13.21, 10.2], [4.02, 15.05, 10.42], [2.01, 13.16, 12.99], [4.02, 10.56, 13.22], [4.02, 15.01, 13.22], [2.01, 16.87, 13.44], [4.02, 14.98, 15.96], [2.01, 12.37, 16.19], [2.01, 16.83, 16.19], [4.02, 9.77, 16.42], [2.01, 16.79, 18.93], [4.02, 14.19, 19.16], [4.02, 9.74, 19.16], [2.01, 11.59, 19.39], [0.0, 9.68, 21.88], [2.01, 15.98, 22.2], [2.01, 11.54, 22.12], [4.02, 13.38, 22.39], [2.01, 11.35, 24.84], [0.01, 8.92, 24.94], [4.02, 13.17, 25.16], [2.01, 15.01, 25.52], [4.02, 6.8, 46.7], [2.01, 8.23, 45.62], [4.01, 5.53, 45.53], [2.0, 5.08, 45.59], [4.0, 6.6, 44.08], [4.01, 3.53, 44.21], [2.01, 5.23, 42.73], [0.06, 2.38, 42.78], [1.96, 8.11, 42.78], [4.01, 3.59, 41.38], [4.01, 6.56, 41.32], [2.0, 8.23, 39.93], [4.01, 5.37, 39.93], [2.0, 5.13, 39.93], [4.01, 6.56, 38.55], [4.01, 3.59, 38.48], [2.0, 5.26, 37.1], [4.01, 2.4, 37.1], [2.0, 8.1, 37.1], [4.01, 3.59, 35.72], [4.01, 6.56, 35.65], [2.0, 8.23, 34.27], [4.01, 5.37, 34.27], [2.0, 5.13, 34.27], [4.01, 6.57, 32.88], [0.01, 3.61, 32.83], [1.96, 5.24, 31.52], [3.89, 2.32, 31.47], [2.04, 8.1, 31.37], [0.02, 3.63, 30.08], [0.03, 6.74, 29.83], [1.99, 8.02, 28.62], [3.9, 5.01, 28.84], [2.07, 5.17, 28.86], [0.03, 4.08, 27.3], [4.02, 0.86, 46.7], [2.01, 2.29, 45.62], [4.01, 17.41, 45.53], [2.0, 16.96, 45.59], [4.0, 0.66, 44.08], [4.01, 15.42, 44.21], [2.01, 17.11, 42.73], [0.06, 14.26, 42.78], [1.96, 2.16, 42.78], [4.01, 15.47, 41.38], [4.01, 0.62, 41.32], [2.0, 2.29, 39.93], [4.01, 17.25, 39.93], [2.0, 17.01, 39.93], [4.01, 0.62, 38.55], [4.01, 15.47, 38.48], [2.0, 17.14, 37.1], [4.01, 14.28, 37.1], [2.0, 2.16, 37.1], [4.01, 15.47, 35.72], [4.01, 0.62, 35.65], [2.0, 2.29, 34.27], [4.01, 17.25, 34.27], [2.0, 17.01, 34.27], [0.0, 0.68, 32.93], [4.0, 15.51, 32.8], [2.02, 17.12, 31.5], [0.07, 14.27, 31.42], [2.08, 2.19, 31.5], [4.0, 15.43, 30.0], [0.03, 0.7, 30.21], [1.99, 2.33, 28.05], [0.05, 17.37, 28.82], [1.98, 17.0, 28.81], [4.01, 0.67, 27.51], [4.02, 12.74, 46.7], [2.01, 14.17, 45.62], [4.01, 11.47, 45.53], [2.0, 11.02, 45.59], [4.0, 12.54, 44.08], [4.01, 9.47, 44.21], [2.01, 11.17, 42.73], [0.06, 8.32, 42.78], [1.96, 14.05, 42.78], [4.01, 9.53, 41.38], [4.01, 12.5, 41.32], [2.0, 14.17, 39.93], [4.01, 11.31, 39.93], [2.0, 11.07, 39.93], [4.01, 12.5, 38.55], [4.01, 9.53, 38.48], [2.0, 11.2, 37.1], [4.01, 8.34, 37.1], [2.0, 14.04, 37.1], [4.01, 9.53, 35.72], [4.01, 12.5, 35.65], [2.0, 14.17, 34.27], [4.01, 11.31, 34.27], [2.0, 11.07, 34.27], [4.0, 12.52, 32.91], [-0.0, 9.54, 32.72], [2.0, 11.17, 31.46], [3.94, 8.32, 31.32], [1.95, 14.05, 31.45], [3.98, 9.52, 29.9], [4.0, 12.55, 30.08], [2.03, 14.21, 28.51], [0.06, 11.42, 28.68], [1.92, 11.03, 28.65], [4.0, 12.64, 27.37]], "largest_force_eV_per_A": 0.052}, "notes_on_the_results": {"warnings": ["In the slab of BaTiO₃, the elements' potentials have shifted from the bulk's by amounts that differ by 0.52 eV, and their mean places its edges.", "BaTiO₃'s bare levels, and so the dipole, are those of its partly filled plane, and may be far from a real surface's. So may the line-up, where the crystals hardly bond.", "The joined cell has rearranged, moving an atom of O in BaTiO₃ by 2.5 Å, and another search could end elsewhere."]}, "run_times": ["structure search with the learned potential PET-MAD and D3 (161 atoms): 502 s on 16 vCPUs (AMD EPYC).", "r²SCAN+rVV10 potentials and edges of a bulk crystal in our DFT code, 2 runs (4 to 5 atoms): 5 to 17 s each on 16 vCPUs (AMD EPYC, Intel Xeon).", "HSE06 band edges of a bulk crystal in our DFT code (4 atoms): 28 s on 16 vCPUs (Intel Xeon).", "HSE06 band edges of a bulk crystal in our DFT code (5 atoms): 19 s on 16 vCPUs (Intel Xeon).", "r²SCAN+rVV10 relaxation of a slab in our DFT code, 3 runs (56 to 161 atoms): 80 to 1,092 s each on 16 vCPUs (Intel Xeon).", "r²SCAN+rVV10 single point of a slab in our DFT code, 3 runs (56 to 161 atoms): 50 to 337 s each on 16 vCPUs (Intel Xeon)."]}